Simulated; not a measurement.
{"material": "Fm-3m LaAs(100) on P-1 In₄Sn₃O₁₂(001)", "family": "junctions of semiconductors and insulators", "design": {"substrate": "In4Sn3O12", "film": "LaAs", "fit": 1}, "method": "Our DFT code. r²SCAN+rVV10 with PAW at 480 eV and a dipole correction, on two stoichiometric slabs that meet at one interface, in vacuum. A metal's slab is about 12 Å thick, and another's about 18 to 22 Å, or less in the densest crystals. The learned potential PET-MAD, with D3, thins the strained film, relaxes each slab's far face, and searches the placings of a few stored endings. It moves a magnetic metal, and some other magnets, only as a whole, and those thin as a usual metal does. For up to three pairs of endings, DFT then relaxes up to 6 Å on each side of the interface, with the rest of the film rigid, and the same atoms of each slab alone. The values are those of the pair with the highest work of separation less the cost of its two cuts, which is the potential's less what the bare slabs gain in DFT. Band edges are the unstrained bulk crystals' in HSE06, plus spin–orbit shifts from r²SCAN in VASP where an element is as heavy as Cu (in a magnet, only with Se, Br, Te or I). They are lined up by the atoms' potentials in each slab's middle, and followed to the interface along any field there. Where a metal's carriers enter r²SCAN's own bands, they are read just behind the relaxed atoms. The crystals were relaxed once beforehand in VASP's r²SCAN+rVV10, and PET-MAD ranked their faces.", "check_against_measurements": {"summary": "The valence offsets were compared with published measurements on 103 pairs, whatever face was measured, and the conduction offsets on 40, many of them derived from measured gaps. They were 0.91 and 0.93 eV off (root mean square). Half of the valence offsets were within 0.38 eV, but 19 missed by over 1 eV, and the worst by 3.9 eV. Sorted afterwards, those with a face that is said to be made neutral by a partly filled plane, or with a warning of a field, did no better than predicting no change, and those with a gap of over 6 eV were about 1.2 eV off. The work and the dipole are unchecked. About a fifth of the library was added after this comparison: most of its magnets, ordered alloys and semimetals, every crystal of over 24 atoms, and those with Pr, Nd or a noble gas.", "properties": {"valence offset": {"bar": "missed, with a mean error in a change of 0.92 eV, against a bar of 0.35 and 1.76 for predicting no change", "least_change_taken_as_resolved": "0.95 eV"}, "conduction offset": {"bar": "missed, with a mean error in a change of 0.70 eV, against a bar of 0.35 and 1.42 for predicting no change", "least_change_taken_as_resolved": "0.95 eV"}}}, "known_limit": "Our DFT code often warns that a k-mesh, which is shifted off Γ, lacks the crystal's symmetry. For 107 bulk crystals with that warning, the HSE06 gaps were within 0.1 eV of VASP's. Its effect on the slabs is untested.", "no_result": "LaAs has no gap in HSE06 with spin–orbit coupling.", "run_times": ["r²SCAN+rVV10 potentials and edges of a bulk crystal in our DFT code, 2 runs (2 to 38 atoms): 5 to 14 s each on 16 vCPUs (AMD EPYC).", "HSE06 band edges of a bulk crystal in our DFT code (38 atoms): 17 s on 60 vCPUs (AMD EPYC).", "HSE06 band edges of a bulk crystal in our DFT code (2 atoms): 5 s on 16 vCPUs (AMD EPYC).", "structure search with the learned potential PET-MAD and D3 (324 atoms): 2,436 s on 16 vCPUs (AMD EPYC)."]}